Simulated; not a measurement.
{"title": "Diffusion of Ag through NbB₂, as an interstitial", "series": ["Ag in conducting borides, oxides and phosphides, between the sites", "Guests in NbB₂, between the sites"], "method": "Plane-wave PAW DFT in our DFT code, in a neutral periodic cell of the ideal crystal, of fixed size, at 0 K, with no zero-point energy or spin–orbit coupling. The learned potentials PET-MAD-S 1.6 and PET-OMat-S 1.0 proposed starting structures, and give none of the values. r²SCAN relaxed them with quicker settings: a 2×2×2 k-mesh, a smearing of 0.2 eV, coarser grids, larger cores for a host's late metals, and plane waves that fade out around 390 eV. r²SCAN's energies are single points at those structures, on a 6×6×5 mesh (interpolated from a coarser one) with that cutoff at 450 eV and a search for lower electronic and magnetic states, and are extrapolated from a smearing of 0.1 eV to none. PBEsol, RPBE and optB86b-vdW gave single points on the coarse mesh, with spin only where r²SCAN has moments and with those structures stretched to each one's own lattice, and take r²SCAN's correction for the mesh. HSE06 did likewise at r²SCAN's lattice, for r²SCAN's lowest form and highest saddle alone, though a hybrid on so coarse a mesh is unreliable in a conductor.", "search": "As the barrier was high, each potential led a search of its own. In the one that is kept, the potential found 14 forms and tried 89 paths between them. Over both, r²SCAN made 51 relaxations, screened the saddles that could matter by single points, and made 42 climbing-image elastic bands, from bent starts. No saddle's vibrations were calculated. The search lets the guest push out a host atom that stays near, but adds no other defect to the ideal crystal. This is diffusion through the perfect lattice, while in a real film grain boundaries are often much faster.", "definitions": "The migration barrier is the highest saddle of the lowest path found on which the guest can travel without end, over the defect's lowest form. The highest saddle over the guest's own element is the solution energy plus the barrier. The guest comes from face-centred cubic Ag. A relaxation volume is by how much the defect would swell the crystal at a fixed shape (which the bulk modulus also assumes), and directions are on the conventional cell's three axes.", "known_errors": "Interstitials' barriers in compounds haven't been checked against measurements. In tests, a final mesh 1.6 times as dense moved 9 barriers by 0.01 eV on average (0.4% of their size, and 0.03 eV at most), and 21 vacancies' formation energies by 0.03 eV on average (1.4% of their size, and 0.13 eV at most). Cells of twice the size moved 14 barriers by 0.09 eV on average (3.0% of their size, and 0.39 eV at most), and 12 vacancies' formation energies by 0.07 eV on average (2.3% of their size, and 0.29 eV at most). VASP in our DFT code's place moved 7 barriers by 0.01 eV on average (0.3% of their size, and 0.02 eV at most), and 4 vacancies' formation energies by 0.01 eV on average (0.3% of their size, and 0.02 eV at most). The search can miss a lower path or form. Of 53 routes that a test searched again, twice as hard and with other potentials, 4 ended with a saddle or a resting form over 0.1 eV lower, and 2 with one that much higher, by up to 23% of the barrier. ", "host": {"name": "NbB₂", "structure": "AlB₂ type", "space_group": "P6/mmm (191)", "r²SCAN lattice constants, Å": [3.102, 3.102, 3.324], "r²SCAN bulk modulus, GPa": 297, "supercell": "192 sites, at least 12.41 Å from their images", "formation energy, eV per atom": {"r²SCAN": -0.75, "PBEsol": -0.79, "RPBE": -0.71, "optB86b-vdW": -0.74}, "r²SCAN mean Bader charges, e": {"Nb": 1.42, "B": -0.71}}, "values": {"migration barrier, eV": {"r²SCAN": 3.93, "PBEsol": 3.87, "RPBE": 3.82, "optB86b-vdW": 3.8, "HSE06": 4.09}, "solution energy, eV": {"r²SCAN": 9.47, "PBEsol": 9.43, "RPBE": 9.3, "optB86b-vdW": 9.25}, "highest saddle over the guest's own element, eV": {"r²SCAN": 13.4, "PBEsol": 13.3, "RPBE": 13.11, "optB86b-vdW": 13.04}, "directions": "That barrier is for travel within the (0 0 1) plane or any equivalent.", "migration barrier in all three dimensions (an upper bound), eV": {"r²SCAN": 4.0, "PBEsol": 3.89, "RPBE": 3.85, "optB86b-vdW": 3.85}, "with the guest never resting on a host atom's site": {"lowest such form over the lowest of all, eV": {"r²SCAN": 3.83, "PBEsol": 3.78, "RPBE": 3.71, "optB86b-vdW": 3.7}, "migration barrier from that form, eV": {"r²SCAN": 0.1, "PBEsol": 0.11, "RPBE": 0.1, "optB86b-vdW": 0.1}}, "agreement": "r²SCAN, PBEsol, RPBE and optB86b-vdW put the migration barrier from 3.80 to 3.93 eV, a spread of 3% of r²SCAN's value."}, "rates": {"about": "Each is log₁₀ of a rate in s⁻¹, as ν exp(−E/kT) with that functional's energy. ν is 1 THz, the frequency in a sine-shaped well of the limiting hop's r²SCAN height, length and mass. That leaves out the entropy and the number of equivalent hops, which can add two or more decades, and an error of 0.1 eV is 0.75 decades at 400 °C.", "one interstitial's passages over the highest saddle": {"100 °C": {"r²SCAN": -41.1, "PBEsol": -40.3, "RPBE": -39.6, "optB86b-vdW": -39.3}, "400 °C": {"r²SCAN": -17.4, "PBEsol": -17.0, "RPBE": -16.6, "optB86b-vdW": -16.4}, "800 °C": {"r²SCAN": -6.4, "PBEsol": -6.2, "RPBE": -5.9, "optB86b-vdW": -5.8}}}, "the lowest form, in r²SCAN": {"form": "The guest is on a site of B, 0.0 Å from its centre. Empty or shared site: B (1.8 Å from the guest). An atom of B (2.1 Å from the guest) lies off the sites, 1.56 Å from an atom of B. An atom of B (2.1 Å from the guest) lies off the sites, 1.56 Å from an atom of B.", "guest's nearest atoms' distances, Å": {"B": [2.04, 2.04, 2.12, 2.12], "Nb": [2.62, 2.62]}, "guest's moment, μB": 0.0, "relaxation volume, Å³": 25.2, "atoms around the guest (x y z from it, Å)": "B -1.76 1.03 0.00; B 1.76 1.03 0.00; B 0.00 -1.97 -0.78; B 0.00 -1.97 0.78; Nb 0.00 1.90 -1.80; Nb 0.00 1.90 1.80; Nb 1.66 -0.92 1.88; Nb -1.66 -0.92 1.88; Nb 1.66 -0.93 -1.88; Nb -1.66 -0.93 -1.88; B 1.44 -2.67 0.00; B -1.44 -2.67 0.00; B -3.12 0.00 0.00; B 3.12 0.00 0.00; B 1.57 2.72 0.00; B -1.57 2.72 0.00; B 0.00 0.00 -3.35; B 0.00 0.00 3.35"}, "the highest saddle, in r²SCAN": {"on a hop in which": "the guest moves 1.94 Å", "guest's nearest atoms' distances, Å": {"B": [2.04, 2.05, 2.24, 2.25], "Nb": [2.27, 2.28, 2.49]}, "guest's Bader charge, e": -0.3, "guest's Bader volume, Å³": 12.5, "guest's moment, μB": 0.0, "relaxation volume, Å³": 27.1, "atoms around the guest (x y z from it, Å)": "B -0.42 -0.23 1.99; B -0.42 -0.23 -1.99; B 1.16 0.68 1.80; B 1.16 0.68 -1.80; Nb 1.62 -1.59 0.00; Nb -0.56 2.21 0.00; Nb -2.16 -1.24 0.00; B -0.37 -2.04 1.72; B -0.37 -2.04 -1.73; B -1.96 0.71 1.72; B -1.96 0.71 -1.73; Nb 2.66 1.55 0.00; B 2.72 -0.25 1.71; B 2.72 -0.25 -1.72; B 1.14 2.49 1.71; B 1.14 2.49 -1.72"}, "path": {"about": "Energies here are r²SCAN's with the quicker settings, over form A, which is the lowest with the final ones. These hops can be repeated without end, and each round advances the guest by 1.55 Å along [1 1 0] on average.", "forms": {"A": {"energy, eV": 0.0, "form": "The guest is on a site of B, 0.0 Å from its centre. Empty or shared site: B (1.8 Å from the guest). An atom of B (2.1 Å from the guest) lies off the sites, 1.56 Å from an atom of B. An atom of B (2.1 Å from the guest) lies off the sites, 1.56 Å from an atom of B."}, "B": {"energy, eV": 3.86, "form": "The guest lies off the sites, 1.29 Å from the nearest."}}, "hops": [{"from": "B", "to": "B", "in which": "the guest moves 1.94 Å", "top, eV": 3.95}]}, "notes_on_the_results": {"doubts": ["In r²SCAN this ideal crystal would gain by forming vacancies at any chemical potentials, so a real one probably differs from it, and nothing is given for an equilibrium."]}, "run_times": ["r²SCAN relaxation of the perfect supercell, in our DFT code (192 atoms): 84 s on 16 vCPUs (AMD EPYC).", "r²SCAN single points at the full cutoff, on the fine mesh with a search for lower electronic states, and on the coarse mesh, in our DFT code (192 atoms): 915 s on 16 vCPUs (AMD EPYC).", "single points in PBEsol, RPBE, optB86b-vdW, in our DFT code (192 atoms): 191 s on 8 vCPUs (AMD EPYC).", "relaxations of a reference crystal or molecule in each functional, in our DFT code, 8 runs (1 to 36 atoms): 4 to 37 s each on 8 vCPUs (AMD EPYC, Intel Xeon).", "a search for forms and paths with the learned potential PET-OMat-S 1.0, which only proposes structures (193 atoms): 2,943 s on 8 vCPUs (AMD EPYC).", "a stretch of the search for the lowest path, which is many r²SCAN relaxations and elastic bands, in our DFT code, 5 runs (193 atoms): 905 to 3,940 s each on 16 vCPUs (AMD EPYC, Intel Xeon).", "a search for forms and paths with the learned potential PET-MAD-S 1.6, which only proposes structures (193 atoms): 9,207 s on 8 vCPUs (AMD EPYC).", "a stretch of the search for the lowest path, which is many r²SCAN relaxations and elastic bands, in our DFT code (193 atoms): 1,016 s on one H100.", "r²SCAN single points at the full cutoff, on the fine mesh with a search for lower electronic states, and on the coarse mesh, in our DFT code, 5 runs (193 atoms): 35 to 48 s each on one H100.", "single points in PBEsol, RPBE, optB86b-vdW, in our DFT code (193 atoms): 45 s on one H100.", "single points in HSE06, in our DFT code (193 atoms): 66 s on one H100."]}